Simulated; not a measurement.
{"formula": "Ba3Bi2S7", "space_group": "C2/m", "property": "effective masses", "method": {"name": "r²SCAN+rVV10 without spin–orbit coupling or phonons, as the bare bands' conductivity masses, averaged over each edge's carriers at 300 K", "program": "The DFT code and BoltzTraP2 26.3.1", "known_error": "We have no test on bands as narrow as its holes', whose masses depend strongly on the functional, and whose real carriers often hop as small polarons, while in our tests the electrons' masses of 12 semiconductors were 8% off HSE06's."}, "notes": ["A carrier's mass is the harmonic mean over directions.", "The distance to the next band is the least at one k-point, among the states within 0.1 eV of the edge.", "Spin–orbit coupling on its heavy atoms can change the masses markedly.", "Coordinates of k are in the reciprocal axes of the conventional cell."], "caution": "The crystal's structure or ground state is in some doubt; see the notes after the results.", "values": {"electron_mass_mₑ": 0.8, "electron_masses_by_direction_mₑ": {"at 11° from [101]": 0.49, "along b": 0.8, "at 10° from [10−1]": 2.1}, "electron_density_of_states_mass_mₑ": 1.4, "effective_density_of_conduction_states_at_300_K_per_cm3": 4.3e+19, "conduction_bottom_at": "near k = (0.67, 0, −0.5)", "distance_to_the_next_conduction_band_eV": 0.33, "hole_mass_mₑ": 3.2, "hole_masses_by_direction_mₑ": {"at 5° from a": 2.4, "along b": 2.4, "at 5° from the normal to the ab plane": 10}, "hole_density_of_states_mass_mₑ": 7.8, "effective_density_of_valence_states_at_300_K_per_cm3": 5.5e+20, "valence_top_at": "near k = (0.23, 0.67, −0.13)", "distance_to_the_next_valence_band_eV": 0.0}, "structure": {"cell": {"a": 13.105, "b": 12.35, "c": 9.249, "beta": 112.06}, "sites": [["Ba", "4i", 0.0623, 0, 0.2373], ["Ba", "8j", 0.1788, 0.2441, 0.7026], ["Bi", "4g", 0, 0.2833, 0], ["Bi", "4i", 0.4362, 0, 0.6674], ["S", "4i", 0.1245, 0, 0.6086], ["S", "4i", 0.279, 0, 0.7893], ["S", "4i", 0.3324, 0, 0.379], ["S", "8j", 0.0771, 0.2709, 0.3312], ["S", "8j", 0.1409, 0.1445, 0.0032]], "relaxed_in": "r²SCAN+rVV10", "starting_structure": "a guess, made by putting other elements into another crystal's structure, and relaxing or resizing it with learned potentials"}, "ground_state": {"method": "r²SCAN+rVV10", "program": "dft", "energy_above_hull_meV_per_atom": 0, "magnetic_order": "none"}, "notes_on_the_results": {"notes": ["The remaining notes are on the crystal's structure and ground state.", "The crystal's relaxation began in space group C2/c with 48 atoms in the primitive cell, and ended within 0.03 Å of the higher symmetry of space group C2/m.", "Spin–orbit coupling narrows the gap in r²SCAN+rVV10 little, if at all. In our tests on such compounds of Pb, Bi or Po, that gap was typically 20 to 30% narrower than HSE06's, which may itself be too wide."]}, "run_times": {"this_property": ["r²SCAN+rVV10 single point with band energies, 6 runs (24 atoms, 12 k-points): from 8 s (bands at 8 k-points) to 77 s (bands at 320 k-points) on 16 vCPUs (AMD EPYC), summing to 4.5 min.", "r²SCAN+rVV10 single point with band energies (24 atoms, 12 k-points, bands at 1 k-point): 15 s on 4 vCPUs (AMD EPYC).", "BoltzTraP2, band interpolation and Boltzmann transport (24 atoms, 10 bands, 497 irreducible k-points): 20 s on 4 vCPUs (AMD EPYC).", "Together these used 74 vCPU-minutes."]}}